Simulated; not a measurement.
{"formula": "Ba6Nb2O11", "space_group": "P1", "property": "infrared spectrum", "method": {"name": "r²SCAN, from the harmonic vibrations at Γ and the Born charges", "program": "dft", "known_error": "In our tests of r²SCAN on 200 measured infrared and Raman lines of 41 crystals, half of the frequencies were within 1.6% and nine in ten within 7%, soft ones worst, but no intensity was compared with a measurement."}, "notes": ["By symmetry, the optical modes are 111A, seen in both Raman and infrared spectra.", "Only a few kinds of bond are examined in naming a mode's motion, so it may also stretch others.", "The lines are at their harmonic, transverse frequencies. Stability away from Γ wasn't calculated. Intensities are areas, averaged over directions and for a mole of the formula as it's written. A relative one has the largest as 100. Only the main shares of the kinetic energy are given.", "The remaining notes are on the crystal's structure and ground state.", "In a wide-gap oxide of Ti, V, Nb, Ta, Mo or W, the gap in r²SCAN is typically 0 to 15% below the measured edge of absorption, by our tests."], "caution": "Some of these results are doubtful; see the notes after them.", "structure": {"cell": {"a": 6.188, "b": 6.196, "c": 20.402, "alpha": 91.09, "beta": 97.44, "gamma": 119.54}, "sites": [["Ba", "1a", 0, 0, 0], ["Ba", "1a", 0.0391, 0.4949, 0.6838], ["Ba", "1a", 0.1097, 0.0774, 0.1837], ["Ba", "1a", 0.1797, 0.0384, 0.3732], ["Ba", "1a", 0.2681, 0.6294, 0.8735], ["Ba", "1a", 0.3885, 0.1807, 0.7159], ["Ba", "1a", 0.4752, 0.7615, 0.2161], ["Ba", "1a", 0.5282, 0.7223, 0.4058], ["Ba", "1a", 0.6174, 0.2939, 0.9053], ["Ba", "1a", 0.659, 0.8078, 0.5894], ["Ba", "1a", 0.7249, 0.3666, 0.0888], ["Ba", "1a", 0.9385, 0.4379, 0.5006], ["Nb", "1a", 0.2952, 0.1173, 0.5447], ["Nb", "1a", 0.3641, 0.6821, 0.0447], ["Nb", "1a", 0.7561, 0.3992, 0.2947], ["Nb", "1a", 0.8281, 0.8347, 0.7946], ["O", "1a", 0.0058, 0.5313, 0.3712], ["O", "1a", 0.0275, 0.4567, 0.9885], ["O", "1a", 0.1259, 0.8378, 0.6024], ["O", "1a", 0.1973, 0.9927, 0.8256], ["O", "1a", 0.1991, 0.7991, 0.1048], ["O", "1a", 0.2346, 0.3456, 0.6014], ["O", "1a", 0.3136, 0.4092, 0.1038], ["O", "1a", 0.3648, 0.8955, 0.4895], ["O", "1a", 0.4165, 0.9578, 0.9868], ["O", "1a", 0.4411, 0.4004, 0.2946], ["O", "1a", 0.4591, 0.6219, 0.7634], ["O", "1a", 0.4641, 0.387, 0.4854], ["O", "1a", 0.5226, 0.5571, 0.985], ["O", "1a", 0.5734, 0.0609, 0.3259], ["O", "1a", 0.6245, 0.2343, 0.6042], ["O", "1a", 0.7032, 0.9018, 0.0988], ["O", "1a", 0.7678, 0.9583, 0.8715], ["O", "1a", 0.8066, 0.2653, 0.2181], ["O", "1a", 0.8288, 0.5202, 0.7948], ["O", "1a", 0.8851, 0.738, 0.2636], ["O", "1a", 0.8872, 0.01, 0.7181], ["O", "1a", 0.9589, -0.0014, 0.4858]], "relaxed_in": "r²SCAN", "starting_structure": "a guess, made by putting other elements into another crystal's structure, and relaxing or resizing it with learned potentials"}, "values": {"infrared_active_lines": 111, "strongest_line_cm-1": 547, "its_intensity_km_per_mol": 1365, "total_intensity_km_per_mol": 18679, "highest_polar_longitudinal_frequency_cm-1": 756, "lines": [{"frequency_cm-1": 36, "symmetry": "A", "relative_intensity": 0, "raman_active": true, "kinetic_energy": "Ba 78%"}, {"frequency_cm-1": 38, "symmetry": "A", "relative_intensity": 0, "raman_active": true, "kinetic_energy": "Ba 78%"}, {"frequency_cm-1": 44, "symmetry": "A", "relative_intensity": 0, "raman_active": true, "kinetic_energy": "Ba 71%"}, {"frequency_cm-1": 46, "symmetry": "A", "relative_intensity": 0, "raman_active": true, "kinetic_energy": "Ba 73%"}, {"frequency_cm-1": 65, "symmetry": "A", "relative_intensity": 5, "raman_active": true, "kinetic_energy": "Ba 83%"}, {"frequency_cm-1": 66, "symmetry": "A", "relative_intensity": 0, "raman_active": true, "kinetic_energy": "Ba 89%"}, {"frequency_cm-1": 68, "symmetry": "A", "relative_intensity": 2, "raman_active": true, "kinetic_energy": "Ba 93%"}, {"frequency_cm-1": 70, "symmetry": "A", "relative_intensity": 2, "raman_active": true, "kinetic_energy": "Ba 87%"}, {"frequency_cm-1": 73, "symmetry": "A", "relative_intensity": 0, "raman_active": true, "kinetic_energy": "Ba 90%"}, {"frequency_cm-1": 75, "symmetry": "A", "relative_intensity": 1, "raman_active": true, "kinetic_energy": "Ba 92%"}, {"frequency_cm-1": 81, "symmetry": "A", "relative_intensity": 0, "raman_active": true, "kinetic_energy": "Ba 93%"}, {"frequency_cm-1": 83, "symmetry": "A", "relative_intensity": 0, "raman_active": true, "kinetic_energy": "Ba 87%"}, {"frequency_cm-1": 86, "symmetry": "A", "relative_intensity": 2, "raman_active": true, "kinetic_energy": "Ba 88%"}, {"frequency_cm-1": 88, "symmetry": "A", "relative_intensity": 1, "raman_active": true, "kinetic_energy": "Ba 89%"}, {"frequency_cm-1": 90, "symmetry": "A", "relative_intensity": 0, "raman_active": true, "kinetic_energy": "Ba 90%"}, {"frequency_cm-1": 94, "symmetry": "A", "relative_intensity": 0, "raman_active": true, "kinetic_energy": "Ba 74%"}, {"frequency_cm-1": 96, "symmetry": "A", "relative_intensity": 1, "raman_active": true, "kinetic_energy": "Ba 90%"}, {"frequency_cm-1": 99, "symmetry": "A", "relative_intensity": 0, "raman_active": true, "kinetic_energy": "Ba 73%"}, {"frequency_cm-1": 100, "symmetry": "A", "relative_intensity": 0, "raman_active": true, "kinetic_energy": "Ba 76%, O 15%"}, {"frequency_cm-1": 100, "symmetry": "A", "relative_intensity": 0, "raman_active": true, "kinetic_energy": "Ba 89%"}, {"frequency_cm-1": 103, "symmetry": "A", "relative_intensity": 0, "raman_active": true, "kinetic_energy": "Ba 89%"}, {"frequency_cm-1": 105, "symmetry": "A", "relative_intensity": 2, "raman_active": true, "kinetic_energy": "Ba 80%"}, {"frequency_cm-1": 108, "symmetry": "A", "relative_intensity": 0, "raman_active": true, "kinetic_energy": "Ba 88%"}, {"frequency_cm-1": 110, "symmetry": "A", "relative_intensity": 3, "raman_active": true, "kinetic_energy": "Ba 83%"}, {"frequency_cm-1": 111, "symmetry": "A", "relative_intensity": 0, "raman_active": true, "kinetic_energy": "Ba 81%"}, {"frequency_cm-1": 113, "symmetry": "A", "relative_intensity": 1, "raman_active": true, "kinetic_energy": "Ba 80%"}, {"frequency_cm-1": 115, "symmetry": "A", "relative_intensity": 5, "raman_active": true, "kinetic_energy": "Ba 81%"}, {"frequency_cm-1": 117, "symmetry": "A", "relative_intensity": 4, "raman_active": true, "kinetic_energy": "Ba 76%, O 17%"}, {"frequency_cm-1": 118, "symmetry": "A", "relative_intensity": 0, "raman_active": true, "kinetic_energy": "Ba 80%, O 16%"}, {"frequency_cm-1": 121, "symmetry": "A", "relative_intensity": 5, "raman_active": true, "kinetic_energy": "Ba 68%, O 19%"}, {"frequency_cm-1": 123, "symmetry": "A", "relative_intensity": 6, "raman_active": true, "kinetic_energy": "Ba 75%, O 18%"}, {"frequency_cm-1": 126, "symmetry": "A", "relative_intensity": 15, "raman_active": true, "kinetic_energy": "Ba 61%, O 31%"}, {"frequency_cm-1": 127, "symmetry": "A", "relative_intensity": 3, "raman_active": true, "kinetic_energy": "Ba 68%, O 23%"}, {"frequency_cm-1": 129, "symmetry": "A", "relative_intensity": 20, "raman_active": true, "kinetic_energy": "O 53%, Ba 34%"}, {"frequency_cm-1": 132, "symmetry": "A", "relative_intensity": 29, "raman_active": true, "kinetic_energy": "O 57%, Ba 32%"}, {"frequency_cm-1": 133, "symmetry": "A", "relative_intensity": 8, "raman_active": true, "kinetic_energy": "O 57%, Ba 35%"}, {"frequency_cm-1": 135, "symmetry": "A", "relative_intensity": 1, "raman_active": true, "kinetic_energy": "O 44%, Ba 43%"}, {"frequency_cm-1": 137, "symmetry": "A", "relative_intensity": 36, "raman_active": true, "kinetic_energy": "Ba 57%, O 32%"}, {"frequency_cm-1": 139, "symmetry": "A", "relative_intensity": 10, "raman_active": true, "kinetic_energy": "O 65%, Ba 31%"}, {"frequency_cm-1": 140, "symmetry": "A", "relative_intensity": 3, "raman_active": true, "kinetic_energy": "O 48%, Ba 45%"}, {"frequency_cm-1": 143, "symmetry": "A", "relative_intensity": 7, "raman_active": true, "kinetic_energy": "O 47%, Ba 38%"}, {"frequency_cm-1": 144, "symmetry": "A", "relative_intensity": 21, "raman_active": true, "kinetic_energy": "O 51%, Ba 38%"}, {"frequency_cm-1": 145, "symmetry": "A", "relative_intensity": 41, "raman_active": true, "kinetic_energy": "O 52%, Ba 32%, Nb 16%"}, {"frequency_cm-1": 147, "symmetry": "A", "relative_intensity": 28, "raman_active": true, "kinetic_energy": "O 61%, Ba 27%"}, {"frequency_cm-1": 153, "symmetry": "A", "relative_intensity": 26, "raman_active": true, "kinetic_energy": "O 52%, Nb 25%, Ba 23%"}, {"frequency_cm-1": 154, "symmetry": "A", "relative_intensity": 3, "raman_active": true, "kinetic_energy": "O 59%, Ba 39%"}, {"frequency_cm-1": 155, "symmetry": "A", "relative_intensity": 8, "raman_active": true, "kinetic_energy": "O 77%, Ba 15%", "motion": "turns NbO₆ groups"}, {"frequency_cm-1": 161, "symmetry": "A", "relative_intensity": 0, "raman_active": true, "kinetic_energy": "O 86%"}, {"frequency_cm-1": 164, "symmetry": "A", "relative_intensity": 7, "raman_active": true, "kinetic_energy": "O 89%"}, {"frequency_cm-1": 167, "symmetry": "A", "relative_intensity": 0, "raman_active": true, "kinetic_energy": "O 78%, Ba 21%"}, {"frequency_cm-1": 173, "symmetry": "A", "relative_intensity": 0, "raman_active": true, "kinetic_energy": "O 79%, Ba 16%", "motion": "turns NbO₅ groups"}, {"frequency_cm-1": 179, "symmetry": "A", "relative_intensity": 0, "raman_active": true, "kinetic_energy": "O 85%"}, {"frequency_cm-1": 192, "symmetry": "A", "relative_intensity": 4, "raman_active": true, "kinetic_energy": "O 61%, Nb 24%, Ba 16%"}, {"frequency_cm-1": 193, "symmetry": "A", "relative_intensity": 15, "raman_active": true, "kinetic_energy": "Nb 49%, O 42%", "motion": "shifts NbO₆ groups"}, {"frequency_cm-1": 195, "symmetry": "A", "relative_intensity": 6, "raman_active": true, "kinetic_energy": "O 73%, Nb 17%"}, {"frequency_cm-1": 201, "symmetry": "A", "relative_intensity": 6, "raman_active": true, "kinetic_energy": "Nb 41%, O 37%, Ba 22%"}, {"frequency_cm-1": 212, "symmetry": "A", "relative_intensity": 0, "raman_active": true, "kinetic_energy": "O 97%", "motion": "bends NbO₆ groups"}, {"frequency_cm-1": 216, "symmetry": "A", "relative_intensity": 1, "raman_active": true, "kinetic_energy": "O 90%"}, {"frequency_cm-1": 219, "symmetry": "A", "relative_intensity": 2, "raman_active": true, "kinetic_energy": "O 39%, Nb 38%, Ba 23%"}, {"frequency_cm-1": 226, "symmetry": "A", "relative_intensity": 0, "raman_active": true, "kinetic_energy": "O 98%"}, {"frequency_cm-1": 230, "symmetry": "A", "relative_intensity": 0, "raman_active": true, "kinetic_energy": "O 98%"}, {"frequency_cm-1": 234, "symmetry": "A", "relative_intensity": 0, "raman_active": true, "kinetic_energy": "O 91%", "motion": "bends NbO₆ groups"}, {"frequency_cm-1": 235, "symmetry": "A", "relative_intensity": 0, "raman_active": true, "kinetic_energy": "O 98%", "motion": "bends NbO₆ groups"}, {"frequency_cm-1": 238, "symmetry": "A", "relative_intensity": 0, "raman_active": true, "kinetic_energy": "O 97%", "motion": "bends NbO₆ groups"}, {"frequency_cm-1": 242, "symmetry": "A", "relative_intensity": 0, "raman_active": true, "kinetic_energy": "O 96%"}, {"frequency_cm-1": 247, "symmetry": "A", "relative_intensity": 2, "raman_active": true, "kinetic_energy": "O 95%"}, {"frequency_cm-1": 253, "symmetry": "A", "relative_intensity": 0, "raman_active": true, "kinetic_energy": "O 85%"}, {"frequency_cm-1": 297, "symmetry": "A", "relative_intensity": 54, "raman_active": true, "kinetic_energy": "Nb 58%, O 39%", "motion": "bends NbO₆ groups"}, {"frequency_cm-1": 299, "symmetry": "A", "relative_intensity": 59, "raman_active": true, "kinetic_energy": "Nb 57%, O 40%", "motion": "bends NbO₆ groups"}, {"frequency_cm-1": 302, "symmetry": "A", "relative_intensity": 71, "raman_active": true, "kinetic_energy": "Nb 57%, O 39%", "motion": "bends NbO₆ groups"}, {"frequency_cm-1": 303, "symmetry": "A", "relative_intensity": 65, "raman_active": true, "kinetic_energy": "Nb 58%, O 39%", "motion": "bends NbO₆ groups"}, {"frequency_cm-1": 323, "symmetry": "A", "relative_intensity": 94, "raman_active": true, "kinetic_energy": "O 64%, Nb 35%", "motion": "bends NbO₅ groups"}, {"frequency_cm-1": 331, "symmetry": "A", "relative_intensity": 8, "raman_active": true, "kinetic_energy": "O 77%, Nb 22%", "motion": "bends NbO₅ groups"}, {"frequency_cm-1": 333, "symmetry": "A", "relative_intensity": 0, "raman_active": true, "kinetic_energy": "O 76%, Nb 23%", "motion": "bends NbO₅ groups"}, {"frequency_cm-1": 341, "symmetry": "A", "relative_intensity": 44, "raman_active": true, "kinetic_energy": "O 67%, Nb 33%", "motion": "bends NbO₅ groups"}, {"frequency_cm-1": 345, "symmetry": "A", "relative_intensity": 24, "raman_active": true, "kinetic_energy": "O 61%, Nb 38%", "motion": "bends NbO₅ groups"}, {"frequency_cm-1": 355, "symmetry": "A", "relative_intensity": 5, "raman_active": true, "kinetic_energy": "O 91%", "motion": "bends NbO₅ groups"}, {"frequency_cm-1": 360, "symmetry": "A", "relative_intensity": 7, "raman_active": true, "kinetic_energy": "O 97%", "motion": "bends NbO₆ groups"}, {"frequency_cm-1": 361, "symmetry": "A", "relative_intensity": 3, "raman_active": true, "kinetic_energy": "O 98%", "motion": "bends NbO₆ groups"}, {"frequency_cm-1": 362, "symmetry": "A", "relative_intensity": 2, "raman_active": true, "kinetic_energy": "O 97%", "motion": "bends NbO₆ groups"}, {"frequency_cm-1": 363, "symmetry": "A", "relative_intensity": 1, "raman_active": true, "kinetic_energy": "O 98%", "motion": "bends NbO₆ groups"}, {"frequency_cm-1": 369, "symmetry": "A", "relative_intensity": 4, "raman_active": true, "kinetic_energy": "O 93%", "motion": "bends NbO₅ groups"}, {"frequency_cm-1": 369, "symmetry": "A", "relative_intensity": 5, "raman_active": true, "kinetic_energy": "O 93%", "motion": "bends NbO₅ groups"}, {"frequency_cm-1": 376, "symmetry": "A", "relative_intensity": 5, "raman_active": true, "kinetic_energy": "O 95%", "motion": "bends NbO₅ groups"}, {"frequency_cm-1": 394, "symmetry": "A", "relative_intensity": 0, "raman_active": true, "kinetic_energy": "O 90%", "motion": "bends NbO₆ groups"}, {"frequency_cm-1": 400, "symmetry": "A", "relative_intensity": 5, "raman_active": true, "kinetic_energy": "O 97%", "motion": "bends NbO₆ groups"}, {"frequency_cm-1": 409, "symmetry": "A", "relative_intensity": 2, "raman_active": true, "kinetic_energy": "O 98%", "motion": "bends NbO₆ groups"}, {"frequency_cm-1": 433, "symmetry": "A", "relative_intensity": 24, "raman_active": true, "kinetic_energy": "O 97%"}, {"frequency_cm-1": 437, "symmetry": "A", "relative_intensity": 37, "raman_active": true, "kinetic_energy": "O 98%", "motion": "stretches Nb–O antisymmetrically"}, {"frequency_cm-1": 437, "symmetry": "A", "relative_intensity": 61, "raman_active": true, "kinetic_energy": "O 98%", "motion": "stretches Nb–O antisymmetrically"}, {"frequency_cm-1": 443, "symmetry": "A", "relative_intensity": 15, "raman_active": true, "kinetic_energy": "O 98%"}, {"frequency_cm-1": 445, "symmetry": "A", "relative_intensity": 22, "raman_active": true, "kinetic_energy": "O 97%"}, {"frequency_cm-1": 447, "symmetry": "A", "relative_intensity": 50, "raman_active": true, "kinetic_energy": "O 97%", "motion": "stretches Nb–O antisymmetrically"}, {"frequency_cm-1": 460, "symmetry": "A", "relative_intensity": 2, "raman_active": true, "kinetic_energy": "O 99%", "motion": "stretches Nb–O antisymmetrically"}, {"frequency_cm-1": 464, "symmetry": "A", "relative_intensity": 11, "raman_active": true, "kinetic_energy": "O 99%", "motion": "stretches Nb–O antisymmetrically"}, {"frequency_cm-1": 467, "symmetry": "A", "relative_intensity": 54, "raman_active": true, "kinetic_energy": "O 97%", "motion": "stretches Nb–O antisymmetrically"}, {"frequency_cm-1": 473, "symmetry": "A", "relative_intensity": 1, "raman_active": true, "kinetic_energy": "O 100%", "motion": "stretches Nb–O antisymmetrically"}, {"frequency_cm-1": 476, "symmetry": "A", "relative_intensity": 18, "raman_active": true, "kinetic_energy": "O 99%", "motion": "stretches Nb–O antisymmetrically"}, {"frequency_cm-1": 499, "symmetry": "A", "relative_intensity": 4, "raman_active": true, "kinetic_energy": "O 98%", "motion": "stretches Nb–O antisymmetrically"}, {"frequency_cm-1": 500, "symmetry": "A", "relative_intensity": 51, "raman_active": true, "kinetic_energy": "O 94%", "motion": "stretches Nb–O antisymmetrically"}, {"frequency_cm-1": 501, "symmetry": "A", "relative_intensity": 3, "raman_active": true, "kinetic_energy": "O 98%", "motion": "stretches Nb–O antisymmetrically"}, {"frequency_cm-1": 547, "symmetry": "A", "relative_intensity": 100, "raman_active": true, "kinetic_energy": "O 90%", "motion": "stretches Nb–O antisymmetrically"}, {"frequency_cm-1": 583, "symmetry": "A", "relative_intensity": 45, "raman_active": true, "kinetic_energy": "O 83%, Nb 17%", "motion": "stretches Nb–O antisymmetrically"}, {"frequency_cm-1": 588, "symmetry": "A", "relative_intensity": 17, "raman_active": true, "kinetic_energy": "O 83%, Nb 16%", "motion": "stretches Nb–O antisymmetrically"}, {"frequency_cm-1": 626, "symmetry": "A", "relative_intensity": 2, "raman_active": true, "kinetic_energy": "O 85%", "motion": "stretches Nb–O antisymmetrically"}, {"frequency_cm-1": 681, "symmetry": "A", "relative_intensity": 32, "raman_active": true, "kinetic_energy": "O 79%, Nb 20%", "motion": "stretches Nb–O antisymmetrically"}, {"frequency_cm-1": 705, "symmetry": "A", "relative_intensity": 0, "raman_active": true, "kinetic_energy": "O 99%", "motion": "stretches Nb–O symmetrically"}, {"frequency_cm-1": 707, "symmetry": "A", "relative_intensity": 0, "raman_active": true, "kinetic_energy": "O 99%", "motion": "stretches Nb–O symmetrically"}, {"frequency_cm-1": 713, "symmetry": "A", "relative_intensity": 2, "raman_active": true, "kinetic_energy": "O 80%, Nb 19%", "motion": "stretches Nb–O antisymmetrically"}, {"frequency_cm-1": 751, "symmetry": "A", "relative_intensity": 2, "raman_active": true, "kinetic_energy": "O 99%", "motion": "stretches Nb–O symmetrically"}, {"frequency_cm-1": 753, "symmetry": "A", "relative_intensity": 3, "raman_active": true, "kinetic_energy": "O 99%", "motion": "stretches Nb–O symmetrically"}]}, "ground_state": {"method": "r²SCAN", "program": "dft", "energy_above_hull_meV_per_atom": 0, "magnetic_order": "none"}, "notes_on_the_results": {"notes": ["The second strongest line, at 323 cm⁻¹, is 94% as strong as the strongest, so a small error could make them change places.", "The Born charges, as means over directions and each element's atoms, are 2.81 for Ba, 5.68 for Nb and −2.57 for O. A line's dipole needn't follow from the mean Born charges, since their principal values run from 2.05 to 3.40 for Ba, from 4.01 to 6.55 for Nb and from −4.27 to −1.21 for O."]}, "run_times": {"this_property": ["r²SCAN DFPT Γ-point phonons, permittivity and Born charges with their ground state (38 atoms, 16 k-points, further k-points of its own for the field's response): 5.3 min on 16 vCPUs (Intel Xeon)."]}}